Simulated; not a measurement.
{"formula": "RaAg6F12", "space_group": "R-3m", "property": "Bader charges", "method": {"name": "r²SCAN, with Bader's analysis of the density", "program": "our DFT code", "known_error": "In our tests on over 100 crystals, our DFT code's and VASP's mean charges of an element differed by 0.01 e in the median, and by about 0.3 e at most, in perchlorates, where our DFT code's match a calculation with all the electrons."}, "notes": ["Sites are numbered by element in the order of the structure's list, and are given only where an element's atoms differ by 0.05 e or more.", "A range is over the atoms of one site, which the magnetic order or its distortion makes unlike.", "A Bader charge is not an oxidation state: in a salt it's usually smaller, and in an alloy it also counts how the atoms share the space.", "Our own script averages the atoms' charges, and gives any maximum of the density on a bond between two like atoms of a non-metal or metalloid to those atoms.", "The values leave out spin–orbit coupling.", "The remaining notes are on the crystal's structure and ground state.", "Nearly all the compounds of Ra from which the hull is built are copies of like elements' compounds, so a missing competing phase is likelier than usual.", "r²SCAN can choose the wrong magnetic order, or give one to a crystal that really has none."], "caution": "The crystal's structure or ground state is in some doubt; see the notes after the results.", "structure": {"cell": {"a": 11.239, "c": 7.732}, "sites": [["Ag", "18h", 0.1247, 0.8753, 0.6534], ["Ra", "3a", 0, 0, 0], ["F", "18f", 0.2512, 0, 0], ["F", "18h", 0.0833, 0.9167, 0.3268]], "relaxed_in": "r²SCAN", "starting_structure": "a guess, made by putting other elements into another crystal's structure, with its cell estimated from like compounds, by learned potentials and a fit to DFT's volumes"}, "values": {"mean_charges_e": {"Ag": 1.08, "Ra": 1.76, "F": -0.69}, "charges_of_unlike_sites_e": {"Ag": {"from": 1.06, "to": 1.13}}, "mean_basin_volumes_Å3": {"Ag": 16.4, "Ra": 24.9, "F": 13.2}}, "ground_state": {"method": "r²SCAN", "program": "our DFT code", "energy_above_hull_meV_per_atom": 10, "magnetic_order": "antiferromagnetic"}, "notes_on_the_results": {"notes": ["The remaining notes are on the crystal's structure and ground state.", "In its magnetic order, a distortion strains the crystal by up to 0.4% and shifts atoms by up to 0.03 Å, which is averaged out in the structure that is given.", "The ground state's band edges weren't searched for again with spin–orbit coupling, so its gap with that may be too wide.", "Without a U, the gap in r²SCAN of a compound with moments on an open d shell can be several times too narrow."]}, "run_times": {"this_property": ["Our DFT code, r²SCAN single point with Bader charges (38 atoms, 216 k-points, spin-polarised): 4.9 min on 16 vCPUs (Intel Xeon)."]}}